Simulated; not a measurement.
{"formula": "Ba2Rh3O9", "space_group": "I23", "property": "magnetic ground state among collinear orders", "method": {"name": "r²SCAN", "program": "dft", "known_error": "On oxides and halides that come out as metals without a U in our tests, it told rightly whether a magnet has a net moment or is an antiferromagnet in 25 of 44, and gave moments to 32 of 38 that have no magnetic order. Its competing phases and elements may have used any of our builds. Put on one zero, their energies agreed within 0.13 meV per atom in nine of ten, but about one magnetic run in fifty ended in another state."}, "notes": ["The moments are spins alone, and a site's is that within a sphere whose radius is about 0.4 of its atom's shortest bond. That holds only a third to three quarters of a 4d or 5d ion's spin.", "A label such as O1 counts that element's sites, in the structure's order.", "Without a U, r²SCAN can turn an insulating oxide or halide with moments into a metal.", "r²SCAN can give a metal moments that are too large, or that the real one lacks, and can choose the wrong order."], "caution": "Some of these results are doubtful; see the notes after them.", "structure": {"cell": {"a": 9.4}, "sites": [["Ba", "8c", 0.188, 0.188, 0.188], ["Rh", "12e", 0.342, 0.5, 0], ["O", "12d", 0.3643, 0, 0], ["O", "24f", 0.0219, 0.3401, 0.7099]], "relaxed_in": "r²SCAN", "starting_structure": "a guess, made by putting other elements into another crystal's structure, and relaxing or resizing it with learned potentials"}, "values": {"magnetic_order": "ferromagnetic", "kind_of_order_is_decided_in_this_method": false, "net_moment_μB_per_formula_unit": 5.0, "magnetisation_T": 0.28, "site_moments_μB": {"Rh": 0.74, "O1": 0.27, "O2": 0.21}, "spin_polarisation_at_fermi_level_percent": -100, "whole_band_gap_of_the_insulating_spin_eV": 2.26, "list_of_orders": [{"order": "parallel spins", "energy_meV_per_magnetic_atom": 0}, {"order": "spins opposed in none of the Rh–Rh pairs at 2.97 Å and 1/3 at 3.54 Å", "energy_meV_per_magnetic_atom": 9.2}, {"order": "spins opposed in none of the Rh–Rh pairs at 2.97 Å and 2/3 at 3.54 Å", "energy_meV_per_magnetic_atom": 12.7}, {"order": "spins opposed in none of the Rh–Rh pairs at 2.97 Å and all at 3.54 Å", "energy_meV_per_magnetic_atom": 14.0}, {"order": "spins opposed in all of the Rh–Rh pairs at 2.97 Å and 2/5 at 3.54 Å (0.2 to 0.7 μB on only 2/3 of the Rh)", "energy_meV_per_magnetic_atom": 63}]}, "ground_state": {"method": "r²SCAN", "program": "dft", "energy_above_hull_meV_per_atom": 10}, "notes_on_the_results": {"notes": ["By their coarse meshes of k-points, the list's energies can be several meV off.", "The polarisation is averaged over about 0.1 eV, and is negative since it favours the minority spin.", "The magnetic order is undecided, since the lowest states are too close to rank with confidence. One of them has opposed spins and no net moment, and the values are for another.", "This is the lowest state found from 12 collinear starts. The list's distances and energies, per Rh, are from rougher runs with fewer k-points, on the structure relaxed from parallel spins. With the two compared states relaxed and with the full k-points, the best other state (spins opposed in 1/3 of the pairs at 2.97 Å and 5/6 at 3.54 Å) lies 3.7 meV per Rh higher. The list leaves out further states, from +20 up.", "It is a half-metal, with its gap in the majority spin.", "The ground state leaves out spin–orbit coupling, which is strong on Rh, and can change or remove the moments, and with them the order and any gap."]}}